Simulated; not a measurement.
{"formula": "NaGd2RuO6", "space_group": "P2_1/c", "property": "magnetic ground state among collinear orders", "method": {"name": "r²SCAN", "program": "dft", "known_error": "On compounds whose moments are Gd's in our tests, it told rightly whether a magnet has a net moment or is an antiferromagnet in 74 of 88, and gave a net moment to 14 of the 68 antiferromagnets. Its competing phases and elements may have used any of our builds. Put on one zero, their energies agreed within 0.13 meV per atom in nine of ten, but about one magnetic run in fifty ended in another state."}, "notes": ["The moments are spins alone, and a site's is that within a sphere whose radius is about 0.4 of its atom's shortest bond. That holds only a third to three quarters of a 4d or 5d ion's spin.", "A label such as O1 counts that element's sites, in the structure's order."], "caution": "Some of these results are doubtful; see the notes after them.", "structure": {"cell": {"a": 5.414, "b": 5.839, "c": 9.432, "beta": 123.83}, "sites": [["Na", "2a", 0, 0, 0], ["Gd", "4e", 0.2213, 0.0742, 0.745], ["Ru", "2d", 0.5, 0, 0.5], ["O", "4e", 0.1501, 0.1717, 0.4459], ["O", "4e", 0.2624, 0.7171, 0.4235], ["O", "4e", 0.402, 0.0588, 0.2703]], "relaxed_in": "r²SCAN", "starting_structure": "a guess, made by putting other elements into another crystal's structure, and relaxing or resizing it with learned potentials"}, "values": {"magnetic_order": "antiferromagnetic", "kind_of_order_is_decided_in_this_method": true, "net_moment_μB_per_formula_unit": 0.0, "site_moments_μB": {"Gd": [6.84, -6.84], "Ru": [1.58, -1.58], "O1": [0.14, -0.14], "O2": [0.13, -0.13], "O3": [0.1, -0.1]}, "list_of_orders": [{"order": "the ground state's order (spins opposed in all of the Ru–Ru pairs at 5.42 Å, all at 5.55 Å and all of the Gd–Gd pairs at 3.94 Å)", "energy_meV_per_magnetic_atom": -8.5}, {"order": "spins opposed in none of the Ru–Ru pairs at 5.42 Å, all at 5.55 Å and none of the Gd–Gd pairs at 3.94 Å", "energy_meV_per_magnetic_atom": -8.0}, {"order": "spins opposed in none of the Ru–Ru pairs at 5.42 Å, all at 5.55 Å and all of the Gd–Gd pairs at 3.94 Å", "energy_meV_per_magnetic_atom": -7.5}, {"order": "Gd opposed to Ru", "energy_meV_per_magnetic_atom": -5.4}, {"order": "parallel spins", "energy_meV_per_magnetic_atom": 0}]}, "ground_state": {"method": "r²SCAN", "program": "dft", "energy_above_hull_meV_per_atom": 0}, "notes_on_the_results": {"notes": ["By their coarse meshes of k-points, the list's energies can be several meV off.", "Ru spins are opposed in all of the Ru–Ru pairs at 5.41 Å and in all at 5.55 Å. Gd spins are parallel out to 3.81 Å, and opposed in all of the Gd–Gd pairs at 3.94 Å and in none at 4.10 Å. The spins form alternating (1 0 −2) layers, 1.0 to 2.4 Å apart.", "This is the lowest state found from 20 collinear starts. The list's distances and energies, per Gd or Ru atom, are from rougher runs with fewer k-points, on the structure relaxed from parallel spins. With the two compared states relaxed and with the full k-points, this state lies 9.1 meV per Gd or Ru atom below parallel spins. The list leaves out further states, from −7.5 up.", "Without a U, the gap in r²SCAN of a compound with moments on an open d shell can be several times too narrow.", "The ground state leaves out spin–orbit coupling, which is strong on Ru, and can change or remove the moments, and with them the order and any gap."]}}